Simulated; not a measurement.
{"material": "I4₁/amd Sn(110) on P2₁2₁2₁ Ag₂SiO₃(011)", "family": "metals on semiconductors and insulators", "design": {"substrate": "Ag2SiO3", "film": "Sn", "fit": 1}, "method": "One abrupt interface between two stoichiometric slabs in vacuum, at 0 K, with the film strained to the substrate. Indices are on the axes of each space group's standard setting. Each crystal was relaxed beforehand in r²SCAN+rVV10 in VASP. The learned potential PET-MAD ranked its faces and endings, and with D3 chose the arrangement, and but for magnetic metals and some other magnets set the film's thinning and inner displacements and each slab's far face, which DFT holds as they are. r²SCAN+rVV10 in our DFT code (PAW, 480 eV, dipole correction) relaxed up to 6 Å on each side of the interface, and the same atoms of each slab alone, for up to three pairs of endings. The values are those of the pair with the highest work of separation less the cost of its two cuts, which is the potential's less what the bare slabs gain in DFT. Band edges are those of the unstrained bulk crystals in HSE06, plus any spin–orbit shift from r²SCAN in VASP, lined up by the atoms' potentials in each slab's middle, and followed to the interface along any field there.", "check_against_measurements": {"summary": "The barriers were compared with published measurements on 249 pairs, whatever face was measured and with a pair's two barriers related by its measured gap, and were 0.45 eV off for electrons and 0.53 for holes (root mean square), with the largest misses on wide gaps. Their differences between two substrates under one metal beat predicting none, though for electrons only narrowly without the gaps of over 5 eV, but those between two metals on one substrate didn't: they were 0.44 eV off against 0.38, though 70% of those measured at 0.2 eV or more had the right sign. The works were compared with those of 62 pairs, mostly from liquid drops on ceramics or glass and then raised by 28% (the median by which the solid metals' calculated surface energies exceed their liquids' measured surface tensions), and were 0.76 J/m² too high on average, most of all on nitrides, SiC and diamond, and their differences were worse than predicting none (1.04 against 0.54 J/m²). The dipole is unchecked. Where two metals' barriers were calculated to differ by 0.65 eV or more, the measured difference was typically a third of that, so a ranking of metals is the calculation's, and may not hold in real contacts. The 25 electron barriers that were calculated at 0.6 eV or less, with 1.5 eV or more for holes, were 0.5 eV too low on average. About a fifth of the library was added after this comparison: most of its magnets, ordered alloys and semimetals, every crystal of over 24 atoms, and those with Pr, Nd or a noble gas. Eleven electron barriers with those metals, seven of them Cr's, were then 0.77 eV off, or 0.43 without Cr on BN, which was 2.2 eV too low. Three more were stopped unfinished.", "properties": {"electron barrier": {"bar": "missed, with an error in a change of substrate of 0.63 eV, against a bar of 0.40 and 1.31 for predicting no change", "least_change_taken_as_resolved": "0.65 eV"}, "hole barrier": {"bar": "missed, with an error in a change of substrate of 0.80 eV, against a bar of 0.40 and 1.71 for predicting no change", "least_change_taken_as_resolved": "0.8 eV"}}, "failed": {"a barrier's change between two metals on one substrate": "an error of 0.44 eV, against a bar of 0.40 and 0.38 for predicting no change", "work of separation": "an error in a change of 1.04 J/m², against a bar of 0.45 and 0.54 for predicting no change"}}, "known_limit": "Against measurements of liquid metals on crystals with a gap, this method's works of separation did worse than predicting no change. They are those of ideal, clean faces, and can be many times the measured ones, above all on diamond, SiC and nitrides.", "warnings": ["Nothing tests how far the two crystals would react in time, or whether this interface could be grown. Other faces, endings or oxygen contents can give very different values."], "caution": "Some of these results are doubtful; see the notes after them.", "substrate": {"formula": "Ag2SiO3", "space_group": "P2_12_12_1", "lattice_lengths_A": [4.551, 6.998, 9.953], "face": "(011)", "cells_in_the_ending": 1, "outer_planes_before_relaxing": "Ag, Ag at 0.4 Å, O₂ at 1.0 Å, AgO at 1.3 Å (the cut goes through a plane of Ag₂, and leaves it partly filled, with Ag)", "on_the_relaxed_bare_face": "each element's outermost atom lies at a depth of 0.0 Å for Ag, 0.3 Å for O and 1.1 Å for Si", "hse06_gap_eV": 2.02, "r2scan_rvv10_gap_without_spin_orbit_coupling_eV": 0.99, "spin_orbit_coupling_included": true, "bare_ionisation_energy_eV": 6.21, "bare_electron_affinity_eV": 4.19}, "film": {"formula": "Sn", "space_group": "I4_1/amd", "lattice_lengths_A": [5.836, 5.836, 3.185], "face": "(110)", "cells_in_the_ending": 1, "outer_planes_before_relaxing": "Sn, Sn at 2.1 Å", "note": "The lattice lengths are the unstrained crystal's, and the bare levels the strained film's.", "bare_work_function_eV": 4.52}, "fit": "4 cells of Sn(110) on 1 of Ag₂SiO₃(011), with [1-1-1] along [100], in 55.4 Å² and 120 atoms; the film is strained by +3.4% and +1.9% in the plane and −1.7% along its normal", "values": {"electron_barrier_eV": 0.33, "hole_barrier_eV": 1.69, "work_of_separation_J_per_m2": 1.68, "shortest_distance_across_A": 2.05, "interface_dipole_eV": 0.01}, "standard_errors": {"electron_barrier_eV": 0.2, "hole_barrier_eV": 0.2, "interface_dipole_eV": 0.2}, "definitions": {"electron_barrier_eV": "The substrate's conduction edge less the Fermi level.", "hole_barrier_eV": "The Fermi level less the substrate's valence edge.", "work_of_separation_J_per_m2": "The energy to part the interface into two relaxed slabs, with the film still strained.", "shortest_distance_across_A": "The shortest distance between an atom of the substrate and one of the film.", "interface_dipole_eV": "How far joining raises the film's levels against the substrate's, from where a common vacuum level puts them.", "standard_errors": "Rough allowances for tied endings, a field in a slab, charge in r²SCAN's bands or a semimetal's gap on the k-mesh. They aren't statistical, and leave out the method's own error."}, "search": ["the learned potential PET-MAD, with D3's dispersion, relaxed 48 placings of 3 pairs of endings, and has a work of separation of 1.61 J/m² for this one", "Ag₂SiO₃ ends, before relaxing and in one cell of its face, in Ag, Ag at 0.4 Å, O₂ at 1.0 Å, AgO at 1.3 Å (the cut goes through a plane of Ag₂, and leaves it partly filled, with Ag)", "Sn ends, before relaxing and in one cell of its face, in Sn, Sn at 2.1 Å"], "other_endings": ["in the same DFT with Ag₂SiO₃ ending in Ag, Ag at 0.4 Å, O₂ at 1.4 Å, AgO at 1.7 Å (the cut goes through a plane of Ag₂, and leaves it partly filled, with Ag), which ranks 0.12 J/m² behind: electron barrier 0.43 eV, hole barrier 1.59 eV, dipole +0.62 eV and work of separation 1.57 J/m², with a bare ionisation energy of 5.49 eV for Ag₂SiO₃ and Sn–O nearest across (its joined cell's furthest atom, of Sn, moved 1.54 Å; less sure, for a rearranged joined cell, the start of a reaction or of mixing and a slab that may have changed form)", "in the same DFT with Ag₂SiO₃ ending in Ag, Ag at 0.4 Å, O₂ at 1.4 Å, AgO at 1.7 Å (the cut goes through a plane of Ag₂, and leaves it partly filled, with Ag), which ranks 0.14 J/m² behind: electron barrier 0.35 eV, hole barrier 1.67 eV, dipole +0.71 eV and work of separation 1.57 J/m², with a bare ionisation energy of 5.48 eV for Ag₂SiO₃ and Sn–O nearest across (its joined cell's furthest atom, of Sn, moved 2.05 Å; less sure, for charge in r²SCAN's own bands and a rearranged joined cell)"], "bonding": "shortest distance across 2.05 Å (Sn–O, the film's atom first); contacts within 1.17 times their covalent radii and 0.7 Å of both atoms' shortest: Sn–O 5.4 per nm² at 2.05–2.11 Å, Sn–Ag 9.0 per nm² at 2.71–3.01 Å", "structure": {"cell_A": [[4.551, 0.0, 0.0], [0.0, 12.166, 0.0], [0.0, 0.0, 48.0]], "symbols": "Ag Ag O O O Ag Si Ag O O Si O O Si O O Ag Si Ag O O O Ag Ag Ag Ag O O O Ag Si Ag O O Si O O Si O O Ag Si Ag O O O Ag Ag Ag Ag O O O Ag Si Ag O O Si O O Si O O Ag Si Ag O O O Ag Ag Ag Ag O O O Ag Si Ag O O Si O O Si O O Ag Si Ag O O O Ag Ag Sn Sn Sn Sn Sn Sn Sn Sn Sn Sn Sn Sn Sn Sn Sn Sn Sn Sn Sn Sn Sn Sn Sn Sn", "substrate_atoms": 96, "positions_from_the_learned_potential_A": [[0.29, 8.11, 7.21], [4.37, 3.55, 7.24], [4.25, 0.27, 7.47], [0.98, 10.03, 7.53], [0.19, 6.08, 7.57], [2.68, 1.46, 8.03], [0.28, 11.23, 8.34], [2.41, 8.59, 8.72], [1.28, 2.84, 8.85], [3.0, 4.78, 8.84], [4.19, 5.88, 9.06], [1.41, 11.86, 9.41], [3.71, 10.57, 9.4], [1.9, 4.03, 9.77], [0.74, 5.16, 10.07], [3.62, 7.14, 9.92], [4.43, 1.77, 10.24], [2.54, 11.18, 10.39], [0.46, 8.57, 10.85], [2.54, 3.5, 11.14], [3.2, 0.21, 11.26], [1.94, 10.04, 11.34], [2.4, 6.65, 11.86], [1.83, 1.54, 12.3], [4.1, 4.4, 12.3], [0.1, 11.48, 12.68], [4.14, 8.02, 13.14], [0.93, 5.72, 13.4], [0.41, 2.53, 13.56], [2.72, 9.54, 13.64], [0.23, 6.97, 14.17], [2.18, 4.15, 14.45], [1.35, 11.02, 14.51], [3.18, 0.79, 14.51], [4.32, 1.92, 14.9], [1.38, 7.71, 15.1], [3.65, 6.38, 15.22], [2.04, 0.0, 15.42], [0.9, 1.13, 15.8], [3.62, 3.07, 15.81], [4.45, 9.94, 15.87], [2.51, 7.12, 16.15], [0.45, 4.55, 16.68], [2.69, 11.56, 16.76], [3.2, 8.37, 16.92], [1.86, 6.07, 17.17], [2.37, 2.6, 17.64], [1.83, 9.69, 18.02], [4.1, 0.38, 18.02], [0.1, 7.46, 18.4], [4.14, 3.99, 18.87], [0.93, 1.69, 19.12], [0.41, 10.67, 19.28], [2.72, 5.52, 19.37], [0.23, 2.94, 19.89], [2.18, 0.12, 20.18], [1.35, 6.99, 20.23], [3.18, 8.93, 20.24], [4.32, 10.06, 20.62], [1.38, 3.68, 20.83], [3.65, 2.35, 20.94], [2.04, 8.15, 21.15], [0.9, 9.27, 21.53], [3.62, 11.21, 21.54], [4.45, 5.91, 21.59], [2.51, 3.09, 21.87], [0.45, 0.52, 22.4], [2.69, 7.54, 22.48], [3.2, 4.35, 22.65], [1.86, 2.04, 22.9], [2.37, 10.75, 23.37], [1.83, 5.66, 23.74], [4.1, 8.52, 23.75], [0.1, 3.43, 24.1], [4.17, 12.11, 24.69], [0.94, 9.82, 24.91], [0.42, 6.66, 25.0], [2.75, 1.49, 25.09], [0.29, 11.07, 25.7], [2.18, 8.3, 25.94], [1.36, 2.98, 25.95], [3.17, 4.93, 25.91], [4.32, 6.05, 26.32], [1.47, 11.81, 26.59], [3.76, 10.49, 26.82], [2.03, 4.17, 26.82], [0.89, 5.27, 27.24], [3.58, 7.19, 27.21], [4.53, 1.86, 27.31], [2.58, 11.27, 27.67], [0.22, 8.47, 28.71], [2.76, 3.55, 28.11], [3.25, 0.38, 28.43], [1.87, 10.26, 28.69], [2.54, 6.81, 29.24], [0.96, 2.41, 30.65], [1.67, 4.04, 40.79], [3.95, 4.03, 38.86], [2.23, 5.55, 36.77], [3.28, 2.36, 34.69], [1.86, 4.4, 32.73], [3.31, 3.97, 30.04], [0.53, 0.99, 40.79], [2.81, 0.99, 38.86], [1.09, 2.51, 36.77], [2.36, 11.17, 34.69], [0.89, 1.11, 33.12], [3.22, 0.73, 30.51], [3.94, 10.12, 40.79], [1.67, 10.11, 38.86], [4.51, 11.63, 36.77], [1.01, 8.46, 34.65], [4.35, 10.49, 32.37], [2.13, 9.42, 30.63], [2.81, 7.08, 40.79], [0.53, 7.07, 38.86], [3.37, 8.59, 36.77], [4.46, 5.18, 34.8], [3.19, 7.22, 32.99], [0.37, 6.42, 30.79]], "relaxed_positions_A": [[0.29, 8.11, 7.21], [4.37, 3.55, 7.24], [4.25, 0.27, 7.47], [0.98, 10.03, 7.53], [0.19, 6.08, 7.57], [2.68, 1.46, 8.03], [0.28, 11.23, 8.34], [2.41, 8.59, 8.72], [1.28, 2.84, 8.85], [3.0, 4.78, 8.84], [4.19, 5.88, 9.06], [1.41, 11.86, 9.41], [3.71, 10.57, 9.4], [1.9, 4.03, 9.77], [0.74, 5.16, 10.07], [3.62, 7.14, 9.92], [4.43, 1.77, 10.24], [2.54, 11.18, 10.39], [0.46, 8.57, 10.85], [2.54, 3.5, 11.14], [3.2, 0.21, 11.26], [1.94, 10.04, 11.34], [2.4, 6.65, 11.86], [1.83, 1.54, 12.3], [4.1, 4.4, 12.3], [0.1, 11.48, 12.68], [4.14, 8.02, 13.14], [0.93, 5.72, 13.4], [0.41, 2.53, 13.56], [2.72, 9.54, 13.64], [0.23, 6.97, 14.17], [2.18, 4.15, 14.45], [1.35, 11.02, 14.51], [3.18, 0.79, 14.51], [4.32, 1.92, 14.9], [1.38, 7.71, 15.1], [3.65, 6.38, 15.22], [2.04, 0.0, 15.42], [0.9, 1.13, 15.8], [3.62, 3.07, 15.81], [4.45, 9.94, 15.87], [2.51, 7.12, 16.15], [0.45, 4.55, 16.68], [2.69, 11.56, 16.76], [3.2, 8.37, 16.92], [1.86, 6.07, 17.17], [2.37, 2.6, 17.64], [1.83, 9.69, 18.02], [4.1, 0.38, 18.02], [0.1, 7.46, 18.4], [4.14, 3.99, 18.87], [0.93, 1.69, 19.12], [0.41, 10.67, 19.28], [2.72, 5.52, 19.37], [0.23, 2.94, 19.89], [2.18, 0.12, 20.18], [1.35, 6.99, 20.23], [3.18, 8.93, 20.24], [4.32, 10.06, 20.62], [1.38, 3.68, 20.83], [3.65, 2.35, 20.94], [2.04, 8.15, 21.15], [0.9, 9.27, 21.53], [3.62, 11.21, 21.54], [4.45, 5.91, 21.59], [2.51, 3.09, 21.87], [0.45, 0.52, 22.4], [2.69, 7.54, 22.48], [3.2, 4.35, 22.65], [1.86, 2.04, 22.9], [2.37, 10.75, 23.37], [1.83, 5.66, 23.74], [4.1, 8.52, 23.75], [0.11, 3.42, 24.08], [4.17, 12.1, 24.66], [0.95, 9.82, 24.91], [0.44, 6.69, 24.98], [2.78, 1.49, 25.1], [0.28, 11.07, 25.7], [2.17, 8.3, 25.95], [1.38, 2.98, 25.89], [3.19, 4.94, 25.85], [4.33, 6.06, 26.29], [1.45, 11.82, 26.59], [3.74, 10.5, 26.8], [2.05, 4.17, 26.75], [0.91, 5.26, 27.19], [3.6, 7.19, 27.19], [4.57, 1.88, 27.35], [2.58, 11.28, 27.66], [0.18, 8.44, 28.76], [2.8, 3.54, 28.03], [3.24, 0.37, 28.43], [1.88, 10.25, 28.69], [2.48, 6.77, 29.21], [0.9, 2.46, 30.69], [1.69, 3.98, 40.83], [3.97, 3.97, 38.9], [2.26, 5.49, 36.81], [3.29, 2.4, 34.76], [1.84, 4.39, 32.8], [3.2, 3.96, 29.99], [0.56, 0.94, 40.83], [2.83, 0.93, 38.9], [1.12, 2.45, 36.81], [2.4, 11.26, 34.66], [0.83, 1.13, 33.14], [3.19, 0.78, 30.5], [3.97, 10.06, 40.83], [1.69, 10.06, 38.9], [4.53, 11.58, 36.81], [1.03, 8.57, 34.62], [4.36, 10.53, 32.31], [2.13, 9.39, 30.6], [2.83, 7.02, 40.83], [0.56, 7.02, 38.9], [3.39, 8.54, 36.81], [4.5, 5.17, 34.88], [3.21, 7.18, 33.08], [0.3, 6.36, 30.76]], "largest_force_eV_per_A": 0.04}, "notes_on_the_results": {"warnings": ["Ag₂SiO₃'s bare levels, and so the dipole, are those of its partly filled plane, and may be far from a real surface's. So may the line-up, where the crystals hardly bond.", "The Fermi level has reached r²SCAN's own conduction band, whose carriers hold it back, so the barriers are less sure. The edges are read just behind the relaxed atoms.", "The joined cell has rearranged, moving an atom of Ag in Ag₂SiO₃ by 1.7 Å, and another search could end elsewhere.", "The crystals have begun to react or mix, and the values include that. These atoms have lost at least half of their shortest bonds to their own crystal, and are bonded to the other: 1 Ag of Ag₂SiO₃ (from O to Sn).", "In the joined cell, through much of the slab of Sn, some distances between neighbours have changed by about 0.4 Å beyond any strain, so it may no longer have the structure that is named."]}, "run_times": ["structure search with the learned potential PET-MAD and D3 (120 atoms): 494 s on 16 vCPUs (AMD EPYC).", "r²SCAN+rVV10 potentials and edges of a bulk crystal in our DFT code (24 atoms): 16 s on 16 vCPUs (AMD EPYC).", "HSE06 band edges of a bulk crystal in our DFT code (24 atoms): 9 s on 60 vCPUs (AMD EPYC).", "r²SCAN+rVV10 relaxation of a slab in our DFT code, 7 runs (24 to 120 atoms): 43 to 337 s each on 16 vCPUs (AMD EPYC, Intel Xeon).", "r²SCAN+rVV10 single point of a slab in our DFT code, 3 runs (120 atoms): 204 to 327 s each on 60 vCPUs (Intel Xeon).", "r²SCAN+rVV10 single point of a slab in our DFT code, 4 runs (24 to 96 atoms): 35 to 247 s each on 16 vCPUs (AMD EPYC, Intel Xeon)."]}